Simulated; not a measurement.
{"material": "Pbca ZnSb(010) on C2/m BiSe₂(100)", "family": "junctions of semiconductors and insulators", "design": {"substrate": "BiSe2", "film": "ZnSb", "fit": 1}, "method": "One abrupt interface between two stoichiometric slabs in vacuum, at 0 K, with the film strained to the substrate. Indices are on the axes of each space group's standard setting. Each crystal was relaxed beforehand in r²SCAN+rVV10 in VASP. The learned potential PET-MAD ranked its faces and endings, and with D3 chose the arrangement, and but for magnetic metals and some other magnets set the film's thinning and inner displacements and each slab's far face, which DFT holds as they are. r²SCAN+rVV10 in our DFT code (PAW, 480 eV, dipole correction) relaxed up to 6 Å on each side of the interface, and the same atoms of each slab alone, for up to three pairs of endings. The values are those of the pair with the highest work of separation less the cost of its two cuts, which is the potential's less what the bare slabs gain in DFT. Band edges are those of the unstrained bulk crystals in HSE06, plus any spin–orbit shift, lined up by the atoms' potentials in each slab's middle, and followed to the interface along any field there. The spin–orbit shifts of BiSe₂ are HSE06's own, on that build. They're how far the whole zone's edges move, against the mean potential, when the coupling is turned on. The spin–orbit shifts of ZnSb are from r²SCAN in VASP.", "check_against_measurements": {"summary": "The valence offsets were compared with published measurements on 103 pairs, whatever face was measured, and the conduction offsets on 40, many of them derived from measured gaps. They were 0.91 and 0.93 eV off (root mean square). Half of the valence offsets were within 0.38 eV, but 19 missed by over 1 eV, and the worst by 3.9 eV. Sorted afterwards, those with a face that is said to be made neutral by a partly filled plane, or with a warning of a field, did no better than predicting no change, and those with a gap of over 6 eV were about 1.2 eV off. The work and the dipole are unchecked. About a fifth of the library was added after this comparison: most of its magnets, ordered alloys and semimetals, every crystal of over 24 atoms, and those with Pr, Nd or a noble gas.", "properties": {"valence offset": {"bar": "missed, with a mean error in a change of 0.92 eV, against a bar of 0.35 and 1.76 for predicting no change", "least_change_taken_as_resolved": "0.95 eV"}, "conduction offset": {"bar": "missed, with a mean error in a change of 0.70 eV, against a bar of 0.35 and 1.42 for predicting no change", "least_change_taken_as_resolved": "0.95 eV"}}}, "known_limit": "Our DFT code often warns that a k-mesh, which is shifted off Γ, lacks the crystal's symmetry. For 107 bulk crystals with that warning, the HSE06 gaps were within 0.1 eV of VASP's. Its effect on the slabs is untested.", "warnings": ["Nothing tests how far the two crystals would react in time, or whether this interface could be grown. Other faces, endings or oxygen contents can give very different values."], "caution": "Some of these results are doubtful; see the notes after them.", "substrate": {"formula": "BiSe2", "space_group": "C2/m", "lattice_lengths_A": [16.756, 4.162, 12.138], "face": "(100)", "cells_in_the_ending": 1, "outer_planes_before_relaxing": "BiSe, Se at 0.7 Å, Bi at 1.3 Å, Se at 1.7 Å", "on_the_relaxed_bare_face": "each element's outermost atom lies at a depth of 0.0 Å for Se and 1.0 Å for Bi", "hse06_gap_eV": 0.7, "r2scan_rvv10_gap_without_spin_orbit_coupling_eV": 1.05, "spin_orbit_coupling_included": true, "bare_ionisation_energy_eV": 5.91, "bare_electron_affinity_eV": 5.2}, "film": {"formula": "ZnSb", "space_group": "Pbca", "lattice_lengths_A": [6.194, 7.691, 8.097], "face": "(010)", "cells_in_the_ending": 1, "outer_planes_before_relaxing": "Zn₂Sb₂, Zn₂Sb₂ at 1.5 Å", "on_the_relaxed_bare_face": "each element's outermost atom lies at a depth of 0.0 Å for Sb and 0.9 Å for Zn", "note": "The lattice lengths are the unstrained crystal's, and the bare levels the strained film's.", "hse06_gap_eV": 0.57, "r2scan_rvv10_gap_without_spin_orbit_coupling_eV": 0.43, "spin_orbit_coupling_included": true, "bare_ionisation_energy_eV": 4.54, "bare_electron_affinity_eV": 3.97}, "fit": "2 cells of ZnSb(010) on 2 of BiSe₂(100), with [001] along [010], in 101.0 Å² and 192 atoms; the film is strained by +2.8% and −2.0% in the plane and +0.0% along its normal", "values": {"valence_offset_eV": 0.47, "conduction_offset_eV": 0.34, "work_of_separation_J_per_m2": 0.62, "shortest_distance_across_A": 2.35, "interface_dipole_eV": -0.89, "alignment": "staggered (type II), with the lower conduction edge in BiSe₂ and the higher valence edge in ZnSb"}, "standard_errors": {}, "definitions": {"valence_offset_eV": "The film's valence edge less the substrate's.", "conduction_offset_eV": "The film's conduction edge less the substrate's.", "work_of_separation_J_per_m2": "The energy to part the interface into two relaxed slabs, with the film still strained.", "shortest_distance_across_A": "The shortest distance between an atom of the substrate and one of the film.", "interface_dipole_eV": "How far joining raises the film's levels against the substrate's, from where a common vacuum level puts them."}, "search": ["the learned potential PET-MAD, with D3's dispersion, relaxed 32 placings, and has a work of separation of 0.65 J/m² for this one", "BiSe₂ ends, before relaxing and in one cell of its face, in BiSe, Se at 0.7 Å, Bi at 1.3 Å, Se at 1.7 Å", "ZnSb ends, before relaxing and in one cell of its face, in Zn₂Sb₂, Zn₂Sb₂ at 1.5 Å"], "other_endings": [], "bonding": "shortest distance across 2.35 Å (Zn–Se, the film's atom first); contacts within 1.17 times their covalent radii and 0.7 Å of both atoms' shortest: Zn–Se 2.0 per nm² at 2.35–2.37 Å, Sb–Se 3.0 per nm² at 2.55–3.01 Å, Zn–Bi 2.0 per nm² at 2.71–2.81 Å, Sb–Bi 2.0 per nm² at 3.04–3.11 Å", "structure": {"cell_A": [[8.324, 0.0, 0.0], [0.0, 12.138, 0.0], [0.0, 0.0, 64.0]], "symbols": "Se Bi Se Bi Se Se Se Se Bi Se Bi Se Se Bi Se Bi Se Se Se Se Bi Se Bi Se Se Bi Se Bi Se Se Se Se Bi Se Bi Se Se Bi Se Bi Se Se Se Se Bi Se Bi Se Se Bi Se Bi Se Se Se Se Bi Se Bi Se Se Bi Se Bi Se Se Se Se Bi Se Bi Se Se Bi Se Bi Se Se Se Se Bi Se Bi Se Se Bi Se Bi Se Se Se Se Bi Se Bi Se Zn Zn Sb Sb Sb Sb Zn Zn Zn Zn Sb Sb Sb Sb Zn Zn Zn Zn Sb Sb Sb Sb Zn Zn Zn Zn Sb Sb Sb Sb Zn Zn Zn Zn Sb Sb Sb Sb Zn Zn Zn Zn Sb Sb Sb Sb Zn Zn Zn Zn Sb Sb Sb Sb Zn Zn Zn Zn Sb Sb Sb Sb Zn Zn Zn Zn Sb Sb Sb Sb Zn Zn Zn Zn Sb Sb Sb Sb Zn Zn Zn Zn Sb Sb Sb Sb Zn Zn Zn Zn Sb Sb Sb Sb Zn Zn", "substrate_atoms": 96, "positions_from_the_learned_potential_A": [[0.02, 0.5, 7.62], [1.55, 4.27, 8.36], [2.45, 6.6, 8.83], [2.11, 12.07, 9.41], [4.18, 9.94, 9.58], [7.75, 4.07, 10.23], [4.18, 1.92, 11.22], [0.01, 8.91, 11.73], [2.1, 6.9, 12.11], [2.04, 11.71, 12.81], [2.08, 2.25, 13.35], [0.0, 5.17, 13.5], [2.08, 8.13, 14.58], [4.16, 11.06, 14.74], [0.0, 1.59, 15.31], [0.0, 6.49, 15.89], [2.08, 4.43, 16.23], [2.08, 11.27, 16.89], [2.08, 9.09, 17.85], [2.08, 3.79, 18.51], [0.0, 1.73, 18.85], [4.16, 6.63, 19.44], [0.0, 9.29, 20.01], [2.08, 0.08, 20.16], [0.0, 3.04, 21.24], [2.08, 5.97, 21.39], [2.08, 8.64, 21.96], [2.08, 1.4, 22.55], [4.16, 11.47, 22.89], [0.0, 6.18, 23.54], [4.16, 4.0, 24.51], [0.0, 10.84, 25.16], [2.08, 8.78, 25.5], [2.08, 1.54, 26.09], [2.08, 4.2, 26.66], [0.0, 7.13, 26.81], [2.08, 10.09, 27.89], [4.16, 0.88, 28.05], [0.02, 3.55, 28.6], [0.01, 8.44, 29.18], [2.11, 6.41, 29.72], [2.05, 1.14, 30.17], [2.23, 11.08, 31.08], [2.21, 6.29, 32.1], [0.21, 4.46, 32.67], [2.72, 9.35, 33.67], [0.47, 11.01, 33.27], [2.23, 2.19, 33.48], [4.18, 0.5, 7.62], [5.72, 4.27, 8.36], [6.61, 6.6, 8.83], [6.27, 12.07, 9.41], [0.02, 9.94, 9.58], [3.59, 4.07, 10.23], [0.01, 1.92, 11.22], [4.17, 8.91, 11.73], [6.26, 6.9, 12.11], [6.21, 11.71, 12.81], [6.24, 2.25, 13.35], [4.16, 5.17, 13.5], [6.24, 8.13, 14.58], [8.32, 11.06, 14.74], [4.16, 1.59, 15.31], [4.16, 6.49, 15.89], [6.24, 4.43, 16.23], [6.24, 11.27, 16.89], [6.24, 9.09, 17.85], [6.24, 3.79, 18.51], [4.16, 1.73, 18.85], [8.32, 6.63, 19.44], [4.16, 9.29, 20.01], [6.24, 0.08, 20.16], [4.16, 3.04, 21.24], [6.24, 5.97, 21.39], [6.24, 8.64, 21.96], [6.24, 1.4, 22.55], [8.32, 11.47, 22.89], [4.16, 6.18, 23.54], [8.32, 4.0, 24.51], [4.16, 10.84, 25.16], [6.24, 8.78, 25.5], [6.24, 1.54, 26.09], [6.24, 4.2, 26.66], [4.16, 7.13, 26.81], [6.24, 10.09, 27.89], [8.32, 0.88, 28.05], [4.17, 3.54, 28.64], [4.17, 8.44, 29.17], [6.24, 6.39, 29.71], [6.2, 1.11, 30.14], [6.54, 11.13, 31.28], [6.31, 6.14, 32.07], [4.3, 4.18, 32.58], [7.33, 8.81, 33.14], [4.54, 0.25, 32.81], [6.45, 2.23, 33.37], [4.55, 0.28, 55.46], [2.33, 9.39, 55.44], [6.41, 1.93, 56.38], [0.47, 11.03, 56.38], [4.82, 9.76, 54.81], [2.06, 0.66, 54.81], [6.9, 11.78, 54.66], [8.31, 2.67, 54.66], [4.48, 2.55, 52.41], [2.4, 11.66, 52.42], [6.45, 0.61, 52.23], [0.45, 9.72, 52.23], [4.61, 11.02, 50.99], [2.26, 1.9, 50.98], [6.59, 9.08, 50.84], [0.31, 12.11, 50.82], [4.47, 12.11, 48.58], [2.42, 9.08, 48.56], [6.42, 1.9, 48.42], [0.45, 11.02, 48.41], [4.64, 9.72, 47.14], [2.29, 0.6, 47.14], [6.59, 11.65, 46.98], [0.31, 2.54, 46.99], [4.48, 2.54, 44.72], [2.43, 11.65, 44.73], [6.45, 0.6, 44.57], [0.48, 9.72, 44.57], [4.61, 11.02, 43.3], [2.26, 1.9, 43.29], [6.59, 9.08, 43.15], [0.31, 12.11, 43.13], [4.47, 12.11, 40.89], [2.42, 9.08, 40.87], [6.42, 1.9, 40.73], [0.45, 11.02, 40.72], [4.61, 9.69, 39.44], [2.28, 0.59, 39.46], [6.56, 11.61, 39.38], [0.3, 2.54, 39.35], [4.45, 2.59, 37.17], [2.47, 11.35, 37.17], [6.28, 0.59, 37.04], [0.33, 9.64, 37.0], [4.58, 11.01, 35.55], [2.16, 1.82, 36.04], [6.54, 9.13, 35.37], [0.23, 12.12, 35.96], [4.55, 6.35, 55.46], [2.33, 3.32, 55.44], [6.41, 8.0, 56.38], [0.47, 4.96, 56.38], [4.82, 3.69, 54.81], [2.06, 6.72, 54.81], [6.9, 5.71, 54.66], [8.31, 8.74, 54.66], [4.48, 8.62, 52.41], [2.4, 5.59, 52.42], [6.45, 6.68, 52.23], [0.45, 3.65, 52.23], [4.61, 4.95, 50.99], [2.26, 7.97, 50.98], [6.59, 3.01, 50.84], [0.31, 6.04, 50.82], [4.47, 6.04, 48.58], [2.42, 3.01, 48.56], [6.42, 7.97, 48.42], [0.45, 4.95, 48.41], [4.64, 3.65, 47.14], [2.29, 6.67, 47.14], [6.59, 5.58, 46.98], [0.31, 8.61, 46.99], [4.48, 8.61, 44.72], [2.43, 5.59, 44.73], [6.45, 6.67, 44.57], [0.48, 3.65, 44.57], [4.61, 4.95, 43.3], [2.26, 7.97, 43.29], [6.59, 3.01, 43.15], [0.31, 6.04, 43.13], [4.47, 6.04, 40.89], [2.42, 3.01, 40.87], [6.42, 7.97, 40.73], [0.45, 4.95, 40.72], [4.64, 3.69, 39.51], [2.28, 6.65, 39.42], [6.61, 5.65, 39.18], [0.31, 8.55, 39.4], [4.46, 8.56, 37.02], [2.33, 5.45, 37.02], [6.4, 6.65, 36.63], [0.32, 3.71, 36.97], [4.5, 4.81, 35.57], [2.15, 7.92, 35.74], [6.5, 2.9, 35.65], [0.21, 5.87, 35.07]], "relaxed_positions_A": [[0.02, 0.5, 7.62], [1.55, 4.27, 8.36], [2.45, 6.6, 8.83], [2.11, 12.07, 9.41], [4.18, 9.94, 9.58], [7.75, 4.07, 10.23], [4.18, 1.92, 11.22], [0.01, 8.91, 11.73], [2.1, 6.9, 12.11], [2.04, 11.71, 12.81], [2.08, 2.25, 13.35], [0.0, 5.17, 13.5], [2.08, 8.13, 14.58], [4.16, 11.06, 14.74], [0.0, 1.59, 15.31], [0.0, 6.49, 15.89], [2.08, 4.43, 16.23], [2.08, 11.27, 16.89], [2.08, 9.09, 17.85], [2.08, 3.79, 18.51], [0.0, 1.73, 18.85], [4.16, 6.63, 19.44], [0.0, 9.29, 20.01], [2.08, 0.08, 20.16], [0.0, 3.04, 21.24], [2.08, 5.97, 21.39], [2.08, 8.64, 21.96], [2.08, 1.4, 22.55], [4.16, 11.47, 22.89], [0.0, 6.18, 23.54], [4.16, 4.0, 24.51], [0.0, 10.84, 25.16], [2.08, 8.78, 25.5], [2.08, 1.54, 26.09], [2.08, 4.2, 26.66], [0.0, 7.13, 26.81], [2.08, 10.09, 27.89], [4.16, 0.88, 28.05], [0.04, 3.55, 28.62], [0.01, 8.4, 29.19], [2.12, 6.41, 29.7], [2.1, 1.08, 30.15], [2.9, 11.09, 30.85], [2.27, 6.41, 32.08], [0.23, 4.55, 32.69], [2.71, 9.33, 33.77], [0.51, 11.09, 33.12], [2.19, 2.21, 33.52], [4.18, 0.5, 7.62], [5.72, 4.27, 8.36], [6.61, 6.6, 8.83], [6.27, 12.07, 9.41], [0.02, 9.94, 9.58], [3.59, 4.07, 10.23], [0.01, 1.92, 11.22], [4.17, 8.91, 11.73], [6.26, 6.9, 12.11], [6.21, 11.71, 12.81], [6.24, 2.25, 13.35], [4.16, 5.17, 13.5], [6.24, 8.13, 14.58], [8.32, 11.06, 14.74], [4.16, 1.59, 15.31], [4.16, 6.49, 15.89], [6.24, 4.43, 16.23], [6.24, 11.27, 16.89], [6.24, 9.09, 17.85], [6.24, 3.79, 18.51], [4.16, 1.73, 18.85], [8.32, 6.63, 19.44], [4.16, 9.29, 20.01], [6.24, 0.08, 20.16], [4.16, 3.04, 21.24], [6.24, 5.97, 21.39], [6.24, 8.64, 21.96], [6.24, 1.4, 22.55], [8.32, 11.47, 22.89], [4.16, 6.18, 23.54], [8.32, 4.0, 24.51], [4.16, 10.84, 25.16], [6.24, 8.78, 25.5], [6.24, 1.54, 26.09], [6.24, 4.2, 26.66], [4.16, 7.13, 26.81], [6.24, 10.09, 27.89], [8.32, 0.88, 28.05], [4.2, 3.57, 28.59], [4.16, 8.5, 29.16], [6.23, 6.39, 29.68], [6.22, 1.12, 30.14], [6.51, 11.13, 31.26], [6.31, 6.2, 32.05], [4.37, 4.19, 32.69], [7.32, 8.88, 33.26], [4.56, 0.27, 32.76], [6.54, 2.4, 33.42], [4.5, 0.31, 55.53], [2.28, 9.42, 55.52], [6.36, 1.97, 56.45], [0.42, 11.06, 56.45], [4.77, 9.79, 54.88], [2.02, 0.69, 54.89], [6.85, 11.81, 54.74], [8.26, 2.7, 54.73], [4.43, 2.58, 52.48], [2.35, 11.69, 52.5], [6.4, 0.65, 52.3], [0.4, 9.75, 52.3], [4.56, 11.05, 51.07], [2.22, 1.94, 51.05], [6.54, 9.11, 50.91], [0.26, 12.14, 50.89], [4.42, 12.14, 48.65], [2.38, 9.11, 48.63], [6.38, 1.94, 48.5], [0.4, 11.05, 48.48], [4.59, 9.75, 47.21], [2.24, 0.63, 47.22], [6.54, 11.69, 47.06], [0.27, 2.57, 47.06], [4.43, 2.58, 44.79], [2.38, 11.69, 44.8], [6.4, 0.63, 44.64], [0.43, 9.75, 44.65], [4.56, 11.05, 43.38], [2.22, 1.94, 43.36], [6.54, 9.11, 43.22], [0.26, 12.14, 43.21], [4.42, 12.14, 40.96], [2.38, 9.11, 40.94], [6.38, 1.94, 40.81], [0.4, 11.05, 40.79], [4.57, 9.72, 39.51], [2.24, 0.6, 39.52], [6.51, 11.65, 39.43], [0.26, 2.54, 39.41], [4.37, 2.57, 37.18], [2.26, 11.45, 37.13], [6.2, 0.59, 37.08], [0.26, 9.7, 37.11], [4.43, 11.04, 35.55], [2.07, 1.81, 36.08], [6.51, 9.28, 35.43], [-0.05, 12.09, 35.58], [4.5, 6.38, 55.53], [2.28, 3.35, 55.52], [6.36, 8.03, 56.45], [0.42, 5.0, 56.45], [4.77, 3.72, 54.88], [2.02, 6.76, 54.89], [6.85, 5.74, 54.74], [8.26, 8.77, 54.73], [4.43, 8.65, 52.48], [2.35, 5.62, 52.5], [6.4, 6.72, 52.3], [0.4, 3.68, 52.3], [4.56, 4.98, 51.07], [2.22, 8.01, 51.05], [6.54, 3.04, 50.91], [0.26, 6.07, 50.89], [4.42, 6.07, 48.65], [2.38, 3.04, 48.63], [6.38, 8.01, 48.5], [0.4, 4.98, 48.48], [4.59, 3.68, 47.21], [2.24, 6.7, 47.22], [6.54, 5.62, 47.06], [0.27, 8.64, 47.06], [4.43, 8.64, 44.79], [2.38, 5.62, 44.8], [6.4, 6.7, 44.64], [0.43, 3.68, 44.65], [4.56, 4.98, 43.38], [2.22, 8.01, 43.36], [6.54, 3.04, 43.22], [0.26, 6.07, 43.21], [4.42, 6.07, 40.96], [2.38, 3.04, 40.94], [6.38, 8.01, 40.81], [0.4, 4.98, 40.79], [4.59, 3.7, 39.56], [2.24, 6.67, 39.5], [6.55, 5.66, 39.24], [0.26, 8.57, 39.46], [4.43, 8.64, 37.06], [2.26, 5.49, 37.07], [6.34, 6.7, 36.7], [0.29, 3.74, 37.03], [4.45, 4.85, 35.66], [2.08, 7.98, 35.85], [6.49, 2.93, 35.73], [0.13, 6.04, 35.07]], "largest_force_eV_per_A": 0.07}, "notes_on_the_results": {"warnings": ["The joined cell has rearranged, moving an atom of Se in BiSe₂ by 1.9 Å, and another search could end elsewhere.", "Alone, the slab of BiSe₂ has rearranged, moving an atom of Se by 3.0 Å. Its bare levels are that slab's, and the work is measured against it.", "The comparison with measurements had no search of the whole zone, and took every spin–orbit shift from r²SCAN, so it doesn't test how the edges of BiSe₂ and ZnSb are found here."]}, "run_times": ["structure search with the learned potential PET-MAD and D3 (192 atoms): 340 s on 16 vCPUs (AMD EPYC).", "r²SCAN+rVV10 potentials and edges of a bulk crystal in our DFT code, 2 runs (12 to 16 atoms): 7 to 14 s each on 16 vCPUs (AMD EPYC).", "HSE06 band edges of a bulk crystal in our DFT code, 2 runs (12 to 16 atoms): 15 to 23 s each on 16 vCPUs (AMD EPYC).", "r²SCAN+rVV10 relaxation of a slab in our DFT code, 3 runs (96 to 192 atoms): 124 to 1,754 s each on 16 vCPUs (Intel Xeon).", "r²SCAN+rVV10 single point of a slab in our DFT code (192 atoms): 327 s on 60 vCPUs (Intel Xeon).", "r²SCAN+rVV10 single point of a slab in our DFT code, 2 runs (96 atoms): 178 to 190 s each on 16 vCPUs (Intel Xeon).", "HSE06 band edges of BiSe₂, at listed points and over the zone, in our DFT code (12 atoms): 23 s on 16 vCPUs (AMD EPYC).", "HSE06 band edges of BiSe₂ over the zone, without and with spin–orbit coupling, each started from r²SCAN, in our DFT code (12 atoms): 514 s on 16 vCPUs (Intel Xeon).", "HSE06 band edges of ZnSb, at listed points and over the zone, in our DFT code (16 atoms): 21 s on 16 vCPUs (AMD EPYC)."]}